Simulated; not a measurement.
{"property": "local vibrational modes of a defect", "host": "wurtzite GaN", "formula": "GaN", "defect": "Li on a site of Ga paired with Mn on a site of Ga", "symbol": "Li_Ga–Mn_Ga", "charge": "-2", "space_group_of_the_host": "P6_3mc", "series": ["Local modes of Li on a site of Ga paired with another defect, in wurtzite GaN", "Local modes of Li_Ga–Mn_Ga in wurtzite GaN, by charge", "Local modes of Li_Ga–Mn_Ga(-2) across hosts"], "method": "Every value is calculated by DFT, and not measured, in the plane-wave PAW program VASP 6.6.1, and is in the meta-GGA r²SCAN unless it's under another method's name. The cell has 72 sites, on the lattice of r²SCAN in our DFT code, with one mean-value k-point, a cutoff of 500 eV and the PAW files Ga_d_GW, Li_sv_GW, Mn_pv and N_GW_new. Its charge has a uniform background, and its forces no correction for that. Each run began with a rough one in PBEsol, from neutral atoms, whose mismatch in charge can set off a BRMIX warning there. The form and spin that it starts from were the lowest at this charge in HSE06, in a search of many sites, shapes and spins in our DFT code, on an earlier build, in which this charge is stable for some Fermi levels. That leaves out states whose carrier spreads into the host's bands. Such a search misses a lower form in about 4% of cases. r²SCAN relaxed that start, and moved the light atom (Li#1) by ±0.02 Å along three axes. The other force constants began as the perfect supercell's in r²SCAN, with guessed springs for new bonds. Those that a local mode needs were then calculated, by further moves along it, until at least 95% of it lay along calculated moves. That analysis is by our own code. To compare methods, the screened hybrid HSE06 and the GGAs PBEsol and RPBE were each set to relax the defect in that cell, and to move it there along the highest of those modes, up to three (only the highest of a degenerate set), allowing for a small change in their shape. All keep that one lattice. Each method's own would change its values. There is no dispersion term, spin–orbit coupling, temperature or zero-point expansion of the lattice.", "lab_check": "For modes of heavier atoms, r²SCAN passed a check against 45 measured lines in semiconductors, with none in an oxide. It found no mode for one. Its harmonic values of the rest were 2.0% off on average and 9% at worst, and its changes between defects in one host were 8% off, with the right sign in 269 of the 270 that were over 3%. HSE06 was about 2% off, and PBEsol and RPBE 3 to 4% too low. Over both H and heavier atoms, 45 isotope shifts were 4.6% off. Most of the measured lines were read in abstracts, reviews and tables, and no mode in a gap of the host's bands was among them.", "known_error": "In 95 defects in oxides, nitrides and other crystals with wide gaps, a cell of about twice this size changed local modes by 0.5% on average and 2.6% at most, but for one that relaxed otherwise. A 2×2×2 k-mesh changed those of about 120 defects by 0.2% on average and 3% at most. Harder PAW files at 950 eV changed 115 defects' modes by 0.5% on average and 7% at most. Moving every atom changed three defects' by at most 0.2%. A mode near a band's edge can count as local in one cell and not in another, and one can be missed if it's weakly localised, above all in a gap, or if it lies mostly on a displaced neighbour. Under 1,000 cm⁻¹ HSE06's values, which come from its forces, are now and then rough. ", "definitions": "A local mode here lies outside the perfect crystal's phonon bands (over 1% above their top, or in a gap and 2.5% clear of them), and has at least 30% of its kinetic energy on the light atoms and their neighbours. The defect's other atoms may have modes of their own, which are given apart, and only where they were calculated and lie over 2% above the bands. The point group is that of the atoms within about 3 Å of the defect, to 0.05 Å. Modes that it makes degenerate are given as one, at their mean, since the cell's shape and its k-points can split them, and can lower the point group too. Wavenumbers are harmonic unless they're called anharmonic, and are for each element's commonest isotope. Whether a mode shows in infrared absorption or Raman scattering isn't calculated. A light atom's force constants and own wavenumbers are with every other atom held, along its three principal axes, and aren't lines of a spectrum. Its quartiles are those of the wavenumbers among which its kinetic energy along that axis is shared once all atoms move. Inside the host's bands these are rough, since they rest mostly on the perfect crystal's force constants, and are no sharp lines. A small v is a vacancy.", "notes": ["RPBE has no value for a mode that may mix strongly with others in that method, or that it found unstable."], "structure_in_r²SCAN": {"shape": "One Mn lies on a 4-fold site of Ga, with 4 N at 1.85 to 2.03 Å. One Li lies on a 4-fold site of Ga, with 4 N at 2.01 to 2.13 Å. Those two atoms are 3.06 Å apart.", "point_group": "Cs", "atoms_Å": {"Li#1": "0.000 0.000 0.000", "N#2": "-1.651 -0.948 -0.647", "N#3": "0.007 1.907 -0.646", "N#4": "0.010 -0.003 2.029", "N#5": "1.758 -1.008 -0.662", "Mn#6": "1.538 -0.877 -2.498", "Ga#7": "3.208 -0.009 0.026", "Ga#8": "1.570 -0.901 2.600", "Ga#9": "1.609 -2.765 0.025", "Ga#10": "-1.588 -2.712 0.013"}, "largest_force_left_eV/Å": 0.005}, "electrons_in_r²SCAN": {"net_spin_μB": 4, "moments_in_the_atoms'_spheres_μB": {"N#5": -0.08, "Mn#6": 3.63}, "least_gap_within_one_spin_at_the_k_point_eV": 0.86, "energies_of_other_net_spins_above_it_unrelaxed_eV": {"2 μB": 1.26, "6 μB": 2.03}}, "top_of_the_host's_phonon_bands_in_r²SCAN": "742 cm⁻¹, from the force constants of a perfect cell of 156 sites. Those lack the long-range field of the longest longitudinal optical waves, which may lie higher, or in a gap. Without that field a gap among the optical bands can also close, and a mode in it then isn't listed.", "local_modes": [{"r²SCAN_wavenumber_cm⁻¹": 751, "degeneracy": 1, "lies": "1% above the host's phonon bands, but so near them that the longest longitudinal optical waves, which the cell lacks, may reach it", "motion": "It's mostly a motion of other atoms, with under a tenth of its kinetic energy on Li#1.", "shares_of_its_kinetic_energy": {"N#3": 0.24, "N#2": 0.22, "N#4": 0.15, "N#5": 0.06}, "moves_for_a_longest_of_1": {"Li#1": "-0.19 0.10 -0.06", "N#2": "0.46 -0.84 0.02", "N#3": "0.99 0.06 0.12", "N#4": "0.72 -0.36 0.00", "N#5": "0.12 -0.09 0.46", "Mn#6": "-0.02 0.02 -0.09", "Ga#8": "-0.05 0.04 -0.01", "Ga#10": "-0.02 0.09 -0.03"}, "changes_of_bonds_with_those_moves": {"Li#1–N#2": -0.11, "Li#1–N#5": 0.18}, "by_method_cm⁻¹": {"r²SCAN": 751, "HSE06": 756, "PBEsol": 728, "RPBE": 731}, "methods'_range_as_%_of_their_mean": 3.9}, {"r²SCAN_wavenumber_cm⁻¹": 523, "degeneracy": 1, "lies": "in the gap between the host's phonon bands, from 342 to 538 cm⁻¹", "shares_of_its_kinetic_energy": {"Li#1": 0.54, "N#2": 0.19, "N#3": 0.13}, "moves_for_a_longest_of_1": {"Li#1": "0.55 0.84 0.04", "N#2": "-0.34 -0.19 -0.16", "N#3": "0.01 -0.31 0.13"}, "changes_of_bonds_with_those_moves": {"Li#1–N#2": 1.27, "Li#1–N#3": -1.12}, "direction_of_Li#1's_move": "88° from the c axis", "isotopes_in_r²SCAN": [{"change": "⁶Li in place of ⁷Li at Li#1", "no_value": "It then mixes with other modes, or no longer counts as local."}], "by_method_cm⁻¹": {"r²SCAN": 523, "HSE06": 514, "PBEsol": 511}, "methods'_range_as_%_of_their_mean": 2.4}, {"r²SCAN_wavenumber_cm⁻¹": 514, "degeneracy": 1, "lies": "in the gap between the host's phonon bands, from 342 to 538 cm⁻¹", "shares_of_its_kinetic_energy": {"Li#1": 0.48, "N#3": 0.17, "N#2": 0.11, "N#4": 0.09}, "moves_for_a_longest_of_1": {"Li#1": "-0.36 0.29 -0.89", "N#2": "0.27 0.15 0.12", "N#3": "0.00 -0.39 0.15", "N#4": "-0.01 0.01 0.31"}, "changes_of_bonds_with_those_moves": {"Li#1–N#2": -0.78, "Li#1–N#3": -0.98, "Li#1–N#4": 1.2, "Li#1–N#5": 0.16}, "direction_of_Li#1's_move": "28° from the c axis", "isotopes_in_r²SCAN": [{"change": "⁶Li in place of ⁷Li at Li#1", "no_value": "It then mixes with other modes, or no longer counts as local."}], "by_method_cm⁻¹": {"r²SCAN": 514, "HSE06": 502, "PBEsol": 499}, "methods'_range_as_%_of_their_mean": 3.1}, {"r²SCAN_wavenumber_cm⁻¹": 500, "degeneracy": 1, "lies": "in the gap between the host's phonon bands, from 342 to 538 cm⁻¹", "motion": "It's mostly a motion of other atoms, with under a tenth of its kinetic energy on Li#1.", "shares_of_its_kinetic_energy": {"N#4": 0.39, "N#3": 0.16, "N#2": 0.13, "Li#1": 0.07}, "moves_for_a_longest_of_1": {"Li#1": "0.22 -0.21 -0.54", "N#2": "-0.48 -0.26 -0.21", "N#3": "-0.01 0.61 -0.22", "N#4": "-0.03 0.01 1.00", "N#5": "0.18 -0.10 -0.06", "Ga#8": "-0.06 0.04 -0.07", "Ga#10": "0.02 0.06 -0.01"}, "changes_of_bonds_with_those_moves": {"Li#1–N#2": 0.49, "Li#1–N#3": 0.68, "Li#1–N#4": 1.53, "Li#1–N#5": -0.24}, "isotopes_in_r²SCAN": [{"change": "⁶Li in place of ⁷Li at Li#1", "wavenumber_cm⁻¹": 504, "shift_cm⁻¹": 3.4}, {"change": "¹⁵N in place of ¹⁴N at N#4", "wavenumber_cm⁻¹": 493, "shift_cm⁻¹": -6.9}]}, {"r²SCAN_wavenumber_cm⁻¹": 431, "degeneracy": 1, "lies": "in the gap between the host's phonon bands, from 342 to 538 cm⁻¹", "motion": "It mainly stretches N#5–Li#1.", "shares_of_its_kinetic_energy": {"Li#1": 0.51, "N#5": 0.36}, "moves_for_a_longest_of_1": {"Li#1": "-0.79 0.52 0.33", "N#3": "-0.01 0.05 -0.02", "N#5": "0.48 -0.28 -0.21", "Mn#6": "-0.01 0.00 0.06", "Ga#7": "-0.06 -0.02 -0.01", "Ga#9": "-0.01 0.06 -0.01"}, "changes_of_bonds_with_those_moves": {"Li#1–N#2": -0.28, "Li#1–N#3": -0.33, "Li#1–N#4": -0.35, "Li#1–N#5": 1.59}, "direction_of_Li#1's_move": "71° from the c axis", "isotopes_in_r²SCAN": [{"change": "⁶Li in place of ⁷Li at Li#1", "wavenumber_cm⁻¹": 452, "shift_cm⁻¹": 21.1}, {"change": "¹⁵N in place of ¹⁴N at N#5", "wavenumber_cm⁻¹": 426, "shift_cm⁻¹": -4.6}]}, {"r²SCAN_wavenumber_cm⁻¹": 422, "degeneracy": 1, "lies": "in the gap between the host's phonon bands, from 342 to 538 cm⁻¹", "shares_of_its_kinetic_energy": {"Li#1": 0.31, "N#2": 0.19, "N#3": 0.17, "Ga#10": 0.07}, "moves_for_a_longest_of_1": {"Li#1": "0.55 0.83 -0.03", "N#2": "0.44 0.27 0.18", "N#3": "0.01 0.49 -0.17", "Ga#10": "-0.03 -0.14 0.03"}, "changes_of_bonds_with_those_moves": {"Li#1–N#2": 0.29, "Li#1–N#3": -0.28, "Li#1–N#5": -0.11}, "direction_of_Li#1's_move": "88° from the c axis", "isotopes_in_r²SCAN": [{"change": "⁶Li in place of ⁷Li at Li#1", "wavenumber_cm⁻¹": 430, "shift_cm⁻¹": 8.4}]}, {"r²SCAN_wavenumber_cm⁻¹": 415, "degeneracy": 1, "lies": "in the gap between the host's phonon bands, from 342 to 538 cm⁻¹", "shares_of_its_kinetic_energy": {"Li#1": 0.35, "N#4": 0.19, "Ga#8": 0.07, "N#2": 0.06, "N#3": 0.06}, "moves_for_a_longest_of_1": {"Li#1": "-0.20 0.14 -0.97", "N#2": "-0.24 -0.12 -0.13", "N#3": "-0.01 0.27 -0.12", "N#4": "0.00 0.00 -0.53", "Ga#8": "0.10 -0.06 0.08"}, "changes_of_bonds_with_those_moves": {"Li#1–N#2": -0.11, "Li#1–N#3": -0.15, "Li#1–N#4": 0.44}, "direction_of_Li#1's_move": "14° from the c axis", "isotopes_in_r²SCAN": [{"change": "⁶Li in place of ⁷Li at Li#1", "wavenumber_cm⁻¹": 425, "shift_cm⁻¹": 9.3}, {"change": "¹⁵N in place of ¹⁴N at N#4", "wavenumber_cm⁻¹": 413, "shift_cm⁻¹": -3.0}]}, {"r²SCAN_wavenumber_cm⁻¹": 399, "degeneracy": 1, "lies": "in the gap between the host's phonon bands, from 342 to 538 cm⁻¹", "shares_of_its_kinetic_energy": {"Li#1": 0.32, "N#5": 0.28, "Ga#9": 0.08, "Ga#7": 0.08, "Mn#6": 0.05}, "moves_for_a_longest_of_1": {"Li#1": "-0.81 0.48 0.33", "N#2": "-0.12 -0.05 -0.03", "N#3": "-0.02 0.12 -0.03", "N#4": "-0.01 0.01 0.12", "N#5": "-0.55 0.32 0.17", "Mn#6": "0.01 -0.01 -0.14", "Ga#7": "0.15 0.05 0.03", "Ga#9": "0.03 -0.15 0.04"}, "changes_of_bonds_with_those_moves": {"Li#1–N#2": -0.2, "Li#1–N#3": -0.22, "Li#1–N#4": -0.21, "Li#1–N#5": 0.34}, "direction_of_Li#1's_move": "71° from the c axis", "isotopes_in_r²SCAN": [{"change": "⁶Li in place of ⁷Li at Li#1", "wavenumber_cm⁻¹": 405, "shift_cm⁻¹": 6.1}, {"change": "¹⁵N in place of ¹⁴N at N#5", "wavenumber_cm⁻¹": 394, "shift_cm⁻¹": -4.3}]}], "light_atoms_in_r²SCAN": [{"atom": "Li#1", "neighbours_Å": {"N#2": 2.011, "N#3": 2.013, "N#4": 2.029, "N#5": 2.131}, "principal_axes": [{"axis": "0.56 0.82 0.12", "force_constant_eV/Å²": 5.99, "own_wavenumber_cm⁻¹": 482, "quartiles_cm⁻¹": [420, 520, 520]}, {"axis": "-0.29 0.32 -0.90", "force_constant_eV/Å²": 5.65, "own_wavenumber_cm⁻¹": 468, "quartiles_cm⁻¹": [420, 510, 510]}, {"axis": "0.78 -0.47 -0.42", "force_constant_eV/Å²": 4.47, "own_wavenumber_cm⁻¹": 416, "quartiles_cm⁻¹": [400, 430, 430]}]}], "bonds_by_method_Å": {"mean from Li#1 to N#2, N#3 and N#4": {"r²SCAN": 2.018, "HSE06": 2.026, "PBEsol": 2.02, "RPBE": 1.993}}, "host_crystal": {"primitive_cell_Å": ["3.1839 0.0000 0.0000", "-1.5920 2.7574 0.0000", "0.0000 0.0000 5.1846"], "supercell_matrices": {"72 sites": [[-2, 1, 1], [2, -1, 1], [3, 3, 1]]}}, "run_times": ["r²SCAN relaxation, force constants and local modes, in VASP, in the small cell (72 atoms): 15,037 s on 16 vCPUs (AMD EPYC).", "HSE06 relaxation and displacements, in VASP, in the small cell (72 atoms): 12,519 s on 32 vCPUs (AMD EPYC).", "PBEsol relaxation and displacements, in VASP, in the small cell (72 atoms): 1,479 s on 16 vCPUs (AMD EPYC).", "RPBE relaxation and displacements, in VASP, in the small cell (72 atoms): 1,949 s on 16 vCPUs (Intel Xeon).", "r²SCAN single point at another spin, in VASP, in the small cell, 2 runs (72 atoms): 218 to 284 s each on 16 vCPUs (AMD EPYC)."]}